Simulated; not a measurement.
{"formula": "AcZnAl3", "space_group": "I4mm", "property": "plasma frequency and Fermi velocity", "method": {"name": "r²SCAN", "program": "The DFT code and BoltzTraP2 26.3.1", "known_error": "In our tests on 28 metals, its plasma frequencies missed the measured ones by 13% in the median and were mostly too high, most of all in the magnets Fe and FeSn, at 1.7 and 2.6 times the measured."}, "notes": ["BoltzTraP2 interpolated the bands from 8905 irreducible k-points. The sums over the Fermi surface are at 300 K, without spin–orbit coupling. The plasma frequency is Drude's, unscreened. All electrons are taken to have one mean free path λ, which isn't calculated. Correlations that make electrons heavier are left out."], "structure": {"cell": {"a": 4.425, "c": 11.014}, "sites": [["Ac", "2a", 0, 0, 0], ["Zn", "2a", 0, 0, 0.3819], ["Al", "2a", 0, 0, 0.6146], ["Al", "4b", 0, 0.5, 0.2538]], "relaxed_in": "r²SCAN", "starting_structure": "a guess, made by putting other elements into another crystal's structure, and relaxing or resizing it with learned potentials"}, "values": {"plasma_frequency_eV": 3.62, "rms_fermi_velocity_1e5_m_per_s": 6.68, "resistivity_times_mean_free_path_1e-16_ohm_m2": 26.5, "lowest_plasma_frequency_eV": 2.96, "highest_plasma_frequency_eV": 3.91, "resistivity_times_mean_free_path_along_best_axis_1e-16_ohm_m2": 23.6, "resistivity_times_mean_free_path_along_worst_axis_1e-16_ohm_m2": 35.4}, "ground_state": {"method": "r²SCAN", "program": "dft", "energy_above_hull_meV_per_atom": 0, "magnetic_order": "none"}, "notes_on_the_results": {"notes": ["The plasma frequency is 3.91 eV in the ab plane and 2.96 along c, with a root mean square of 3.62. On their own k-mesh, these sums have 0.24 states per eV and atom at the Fermi level.", "The resistivity times λ is 23.6 × 10⁻¹⁶ Ω m² in the ab plane and 35.4 along c, with a harmonic mean of 26.5."]}, "run_times": {"this_property": ["r²SCAN single point with band energies, 7 runs (5 atoms, 400 k-points): from 32 s (bands at 89 k-points) to 63 s (bands at 320 k-points) on 4 vCPUs (Intel Xeon), summing to 5.6 min.", "r²SCAN single point with band energies, 6 runs (5 atoms, 400 k-points): from 13 s (bands at 444 k-points) to 89 s (bands at 2,969 k-points) on 16 vCPUs, summing to 4.9 min.", "BoltzTraP2, band interpolation and Boltzmann transport, 5 runs (5 atoms): from 7 s (3 bands, 89 irreducible k-points) to 2.3 min (4 bands, 3,159 irreducible k-points) on 4 vCPUs (AMD EPYC), summing to 3.1 min.", "BoltzTraP2, band interpolation and Boltzmann transport (5 atoms, 4 bands, 8,905 irreducible k-points): 6.6 min on 32 vCPUs (AMD EPYC).", "Together these used 5.4 vCPU-hours."]}}